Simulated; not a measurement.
{"formula": "Fr2LiGaF6", "space_group": "P-3m1", "property": "effective masses", "method": {"name": "r²SCAN without spin–orbit coupling or phonons, as the bare bands' conductivity masses, averaged over each edge's carriers at 300 K", "program": "The DFT code and BoltzTraP2 26.3.1"}, "notes": ["A carrier's mass is the harmonic mean over directions.", "The distance to the next band is the least at one k-point, among the states within 0.1 eV of the edge.", "Spin–orbit coupling on its heavy atoms can change the masses markedly.", "Coordinates of k are in the reciprocal axes of the conventional cell.", "The remaining notes are on the crystal's structure and ground state.", "Nearly all the compounds of Fr from which the hull is built are copies of like elements' compounds, so a missing competing phase is likelier than usual.", "The gap of a halide in r²SCAN is typically 25 to 35% too narrow, by our tests.", "With spin–orbit coupling a gap in r²SCAN is usually too narrow, so it needn't be nearer the real one than the gap without."], "caution": "Some of these results are doubtful; see the notes after them.", "values": {"electron_mass_mₑ": 0.43, "electron_masses_by_direction_mₑ": {"in the ab plane": 0.44, "along c": 0.41}, "electron_density_of_states_mass_mₑ": 0.43, "effective_density_of_conduction_states_at_300_K_per_cm3": 7e+18, "conduction_bottom_at": "Γ", "distance_to_the_next_conduction_band_eV": 2.14, "hole_mass_mₑ": 19, "hole_masses_by_direction_mₑ": {"in the ab plane": 22, "along c": 14}, "hole_density_of_states_mass_mₑ": 23, "effective_density_of_valence_states_at_300_K_per_cm3": 2.7e+21, "valence_top_at": "near k = (0, 0.25, 0.01)", "distance_to_the_next_valence_band_eV": 0.0}, "structure": {"cell": {"a": 6.377, "c": 5.077}, "sites": [["Fr", "2d", "1/3", "2/3", 0.2288], ["Li", "1a", 0, 0, 0], ["Ga", "1b", 0, 0, 0.5], ["F", "6i", 0.1356, 0.8644, 0.73]], "relaxed_in": "r²SCAN", "starting_structure": "a guess, made by putting other elements into another crystal's structure, with its cell estimated from like compounds, by learned potentials and a fit to DFT's volumes"}, "ground_state": {"method": "r²SCAN", "program": "dft", "energy_above_hull_meV_per_atom": 0, "magnetic_order": "none"}, "notes_on_the_results": {"notes": ["With spin–orbit coupling the valence top is at Γ, so the holes' masses may differ from these."], "on_the_method": {"known_error": "We have no test on bands as narrow as its holes', whose masses depend strongly on the functional, and whose real carriers often hop as small polarons, while in our tests the electrons' masses of 12 semiconductors were 8% off HSE06's."}}, "run_times": {"this_property": ["r²SCAN single point with band energies, 3 runs (10 atoms, 60 k-points): from 7 s (bands at 1 k-point) to 19 s (bands at 51 k-points) on 4 vCPUs (Intel Xeon), summing to 41 s.", "r²SCAN single point with band energies, 3 runs (10 atoms, 60 k-points): from 15 s (bands at 204 k-points) to 27 s (bands at 320 k-points) on 16 vCPUs (Intel Xeon), summing to 64 s.", "BoltzTraP2, band interpolation and Boltzmann transport (10 atoms, 10 bands, 276 irreducible k-points): 6 s on 4 vCPUs (AMD EPYC).", "Together these used 20 vCPU-minutes."]}}